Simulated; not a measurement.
{"material": "Cmcm ScGe(010) on F-43m BeTe(110)", "family": "metals on semiconductors and insulators", "design": {"substrate": "BeTe", "film": "ScGe", "fit": 1}, "method": "One abrupt interface between two stoichiometric slabs in vacuum, at 0 K, with the film strained to the substrate. Indices are on the axes of each space group's standard setting. Each crystal was relaxed beforehand in r²SCAN+rVV10 in VASP. The learned potential PET-MAD ranked its faces and endings, and with D3 chose the arrangement, and but for magnetic metals and some other magnets set the film's thinning and inner displacements and each slab's far face, which DFT holds as they are. r²SCAN+rVV10 in our DFT code (PAW, 480 eV, dipole correction) relaxed up to 6 Å on each side of the interface, and the same atoms of each slab alone, for up to three pairs of endings. The values are those of the pair with the highest work of separation less the cost of its two cuts, which is the potential's less what the bare slabs gain in DFT. Band edges are those of the unstrained bulk crystals in HSE06, plus any spin–orbit shift from r²SCAN in VASP, lined up by the atoms' potentials in each slab's middle, and followed to the interface along any field there.", "check_against_measurements": {"summary": "The barriers were compared with published measurements on 249 pairs, whatever face was measured and with a pair's two barriers related by its measured gap, and were 0.45 eV off for electrons and 0.53 for holes (root mean square), with the largest misses on wide gaps. Their differences between two substrates under one metal beat predicting none, though for electrons only narrowly without the gaps of over 5 eV, but those between two metals on one substrate didn't: they were 0.44 eV off against 0.38, though 70% of those measured at 0.2 eV or more had the right sign. The works were compared with those of 62 pairs, mostly from liquid drops on ceramics or glass and then raised by 28% (the median by which the solid metals' calculated surface energies exceed their liquids' measured surface tensions), and were 0.76 J/m² too high on average, most of all on nitrides, SiC and diamond, and their differences were worse than predicting none (1.04 against 0.54 J/m²). The dipole is unchecked. Where two metals' barriers were calculated to differ by 0.65 eV or more, the measured difference was typically a third of that, so a ranking of metals is the calculation's, and may not hold in real contacts. The 25 electron barriers that were calculated at 0.6 eV or less, with 1.5 eV or more for holes, were 0.5 eV too low on average. About a fifth of the library was added after this comparison: most of its magnets, ordered alloys and semimetals, every crystal of over 24 atoms, and those with Pr, Nd or a noble gas. Eleven electron barriers with those metals, seven of them Cr's, were then 0.77 eV off, or 0.43 without Cr on BN, which was 2.2 eV too low. Three more were stopped unfinished.", "properties": {"electron barrier": {"bar": "missed, with an error in a change of substrate of 0.63 eV, against a bar of 0.40 and 1.31 for predicting no change", "least_change_taken_as_resolved": "0.65 eV"}, "hole barrier": {"bar": "missed, with an error in a change of substrate of 0.80 eV, against a bar of 0.40 and 1.71 for predicting no change", "least_change_taken_as_resolved": "0.8 eV"}}, "failed": {"a barrier's change between two metals on one substrate": "an error of 0.44 eV, against a bar of 0.40 and 0.38 for predicting no change", "work of separation": "an error in a change of 1.04 J/m², against a bar of 0.45 and 0.54 for predicting no change"}}, "known_limit": "Against measurements of liquid metals on crystals with a gap, this method's works of separation did worse than predicting no change. They are those of ideal, clean faces, and can be many times the measured ones, above all on diamond, SiC and nitrides. Our DFT code often warns that a k-mesh, which is shifted off Γ, lacks the crystal's symmetry. For 107 bulk crystals with that warning, the HSE06 gaps were within 0.1 eV of VASP's. Its effect on the slabs is untested.", "warnings": ["Nothing tests how far the two crystals would react in time, or whether this interface could be grown. Other faces, endings or oxygen contents can give very different values."], "substrate": {"formula": "BeTe", "space_group": "F-43m", "lattice_lengths_A": [5.645, 5.645, 5.645], "face": "(110)", "cells_in_the_ending": 1, "outer_planes_before_relaxing": "BeTe, BeTe at 2.0 Å", "on_the_relaxed_bare_face": "each element's outermost atom lies at a depth of 0.0 Å for Te and 0.6 Å for Be", "hse06_gap_eV": 2.38, "r2scan_rvv10_gap_without_spin_orbit_coupling_eV": 2.3, "spin_orbit_coupling_included": true, "bare_ionisation_energy_eV": 5.42, "bare_electron_affinity_eV": 3.03}, "film": {"formula": "ScGe", "space_group": "Cmcm", "lattice_lengths_A": [4.009, 10.064, 3.758], "face": "(010)", "cells_in_the_ending": 1, "outer_planes_before_relaxing": "Sc, Ge at 0.5 Å, Ge at 2.3 Å, Sc at 2.7 Å", "on_the_relaxed_bare_face": "each element's outermost atom lies at a depth of 0.0 Å for Sc and 0.2 Å for Ge", "note": "The lattice lengths are the unstrained crystal's, and the bare levels the strained film's.", "bare_work_function_eV": 2.85}, "fit": "3 cells of ScGe(010) on 2 of BeTe(110), with [100] along [1-10], in 45.1 Å² and 76 atoms; the film is strained by +0.1% and −0.4% in the plane and +0.2% along its normal", "values": {"electron_barrier_eV": 1.23, "hole_barrier_eV": 1.15, "work_of_separation_J_per_m2": 0.87, "shortest_distance_across_A": 2.62, "interface_dipole_eV": -1.41}, "standard_errors": {}, "definitions": {"electron_barrier_eV": "The substrate's conduction edge less the Fermi level.", "hole_barrier_eV": "The Fermi level less the substrate's valence edge.", "work_of_separation_J_per_m2": "The energy to part the interface into two relaxed slabs, with the film still strained.", "shortest_distance_across_A": "The shortest distance between an atom of the substrate and one of the film.", "interface_dipole_eV": "How far joining raises the film's levels against the substrate's, from where a common vacuum level puts them."}, "search": ["the learned potential PET-MAD, with D3's dispersion, relaxed 32 placings, and has a work of separation of 1.04 J/m² for this one", "BeTe ends, before relaxing and in one cell of its face, in BeTe, BeTe at 2.0 Å", "ScGe ends, before relaxing and in one cell of its face, in Sc, Ge at 0.5 Å, Ge at 2.3 Å, Sc at 2.7 Å"], "other_endings": [], "bonding": "shortest distance across 2.62 Å (Ge–Be, the film's atom first); contacts within 1.17 times their covalent radii and 0.7 Å of both atoms' shortest: Sc–Te 6.7 per nm² at 2.82–3.24 Å, Sc–Be 4.4 per nm² at 3.00 Å", "structure": {"cell_A": [[3.992, 0.0, 0.0], [0.0, 11.29, 0.0], [0.0, 0.0, 46.08]], "symbols": "Be Te Be Te Be Te Be Te Be Te Be Te Be Te Be Te Be Te Be Te Be Te Be Te Be Te Be Te Be Te Be Te Be Te Be Te Be Te Be Te Sc Ge Ge Sc Sc Ge Ge Sc Sc Ge Ge Sc Sc Ge Ge Sc Sc Ge Ge Sc Sc Ge Ge Sc Sc Ge Ge Sc Sc Ge Ge Sc Sc Ge Ge Sc", "substrate_atoms": 40, "positions_from_the_learned_potential_A": [[2.0, 2.41, 7.14], [0.01, 1.3, 6.5], [0.0, 0.01, 8.58], [2.0, 4.24, 8.66], [2.0, 2.81, 10.66], [0.0, 1.4, 10.63], [0.0, 0.0, 12.63], [2.0, 4.23, 12.63], [2.0, 2.82, 14.62], [0.0, 1.41, 14.62], [0.0, 0.0, 16.62], [2.0, 4.23, 16.62], [2.0, 2.82, 18.61], [0.0, 1.41, 18.61], [3.99, 0.04, 20.63], [1.99, 4.21, 20.58], [1.99, 2.77, 22.53], [3.99, 1.38, 22.72], [3.98, 11.21, 24.75], [1.99, 4.34, 24.38], [2.0, 8.06, 7.14], [0.01, 6.95, 6.5], [0.0, 5.66, 8.58], [2.0, 9.88, 8.66], [2.0, 8.46, 10.66], [0.0, 7.04, 10.63], [0.0, 5.64, 12.63], [2.0, 9.88, 12.63], [2.0, 8.47, 14.62], [0.0, 7.06, 14.62], [0.0, 5.64, 16.62], [2.0, 9.88, 16.62], [2.0, 8.47, 18.61], [0.0, 7.06, 18.61], [3.99, 5.62, 20.59], [1.99, 9.93, 20.57], [1.99, 8.45, 22.44], [3.99, 7.09, 22.57], [3.99, 5.7, 24.64], [1.98, 9.71, 24.51], [1.98, 1.76, 39.58], [3.98, 11.17, 39.34], [3.98, 1.76, 37.44], [1.98, 11.16, 36.96], [3.98, 1.76, 34.69], [1.98, 11.17, 34.22], [1.98, 1.76, 32.41], [3.98, 11.17, 31.94], [1.99, 1.76, 29.62], [3.98, 11.2, 29.16], [3.98, 1.62, 27.02], [1.98, 11.07, 26.96], [1.98, 5.52, 39.58], [3.98, 3.64, 39.34], [3.98, 5.52, 37.44], [1.98, 3.64, 36.96], [3.98, 5.52, 34.69], [1.98, 3.64, 34.22], [1.98, 5.52, 32.41], [3.98, 3.64, 31.94], [1.98, 5.49, 29.62], [3.98, 3.61, 29.24], [3.98, 5.59, 27.26], [1.98, 3.55, 27.06], [1.98, 9.28, 39.58], [3.98, 7.4, 39.34], [3.98, 9.28, 37.44], [1.98, 7.4, 36.96], [3.98, 9.28, 34.69], [1.98, 7.4, 34.22], [1.98, 9.28, 32.41], [3.98, 7.4, 31.94], [1.98, 9.27, 29.69], [3.98, 7.35, 29.19], [3.98, 9.23, 27.56], [1.98, 7.5, 26.79]], "relaxed_positions_A": [[2.0, 2.41, 7.14], [0.01, 1.3, 6.5], [0.0, 0.01, 8.58], [2.0, 4.24, 8.66], [2.0, 2.81, 10.66], [0.0, 1.4, 10.63], [0.0, 0.0, 12.63], [2.0, 4.23, 12.63], [2.0, 2.82, 14.62], [0.0, 1.41, 14.62], [0.0, 0.0, 16.62], [2.0, 4.23, 16.62], [2.0, 2.82, 18.61], [0.0, 1.41, 18.61], [3.99, 0.03, 20.64], [1.99, 4.21, 20.58], [1.99, 2.77, 22.54], [3.99, 1.37, 22.72], [3.99, 11.2, 24.77], [1.99, 4.33, 24.38], [2.0, 8.06, 7.14], [0.01, 6.95, 6.5], [0.0, 5.66, 8.58], [2.0, 9.88, 8.66], [2.0, 8.46, 10.66], [0.0, 7.04, 10.63], [0.0, 5.64, 12.63], [2.0, 9.88, 12.63], [2.0, 8.47, 14.62], [0.0, 7.06, 14.62], [0.0, 5.64, 16.62], [2.0, 9.88, 16.62], [2.0, 8.47, 18.61], [0.0, 7.06, 18.61], [3.99, 5.63, 20.61], [1.99, 9.92, 20.56], [1.99, 8.45, 22.45], [3.99, 7.09, 22.6], [3.99, 5.67, 24.69], [1.99, 9.73, 24.53], [1.99, 1.78, 39.61], [3.99, 11.18, 39.37], [3.98, 1.77, 37.47], [1.99, 11.18, 37.0], [3.98, 1.78, 34.73], [1.99, 11.18, 34.25], [1.99, 1.78, 32.44], [3.98, 11.18, 31.97], [1.99, 1.76, 29.66], [3.98, 11.2, 29.19], [3.98, 1.67, 27.03], [1.99, 11.08, 27.01], [1.99, 5.54, 39.61], [3.99, 3.66, 39.37], [3.98, 5.54, 37.47], [1.99, 3.65, 37.0], [3.98, 5.54, 34.73], [1.99, 3.66, 34.25], [1.99, 5.54, 32.44], [3.98, 3.66, 31.97], [1.99, 5.51, 29.66], [3.98, 3.61, 29.24], [3.98, 5.58, 27.31], [1.99, 3.56, 27.09], [1.99, 9.3, 39.61], [3.99, 7.42, 39.37], [3.98, 9.3, 37.47], [1.99, 7.42, 37.0], [3.98, 9.3, 34.73], [1.99, 7.42, 34.25], [1.99, 9.3, 32.44], [3.98, 7.42, 31.97], [1.99, 9.29, 29.74], [3.98, 7.38, 29.22], [3.98, 9.26, 27.55], [1.99, 7.51, 26.89]], "largest_force_eV_per_A": 0.026}, "run_times": ["structure search with the learned potential PET-MAD and D3 (76 atoms): 87 s on 16 vCPUs (Intel Xeon).", "r²SCAN+rVV10 potentials and edges of a bulk crystal in our DFT code (2 atoms): 4 s on 16 vCPUs (AMD EPYC).", "HSE06 band edges of a bulk crystal in our DFT code (2 atoms): 6 s on 16 vCPUs (Intel Xeon).", "r²SCAN+rVV10 relaxation of a slab in our DFT code, 3 runs (36 to 76 atoms): 21 to 173 s each on 16 vCPUs (AMD EPYC, Intel Xeon).", "r²SCAN+rVV10 single point of a slab in our DFT code, 3 runs (36 to 76 atoms): 32 to 196 s each on 16 vCPUs (AMD EPYC)."]}